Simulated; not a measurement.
{"formula": "Hf4GeAs3", "space_group": "P-3m1", "property": "orbital make-up of the electronic states", "method": {"name": "r²SCAN, with Löwdin's projections of the states", "program": "our DFT code", "known_error": "In our tests on 61 crystals, our DFT code and VASP agreed within 0.05 eV on a centre and 1 point on a share nine times in ten, but another choice of orbitals often changes a share by 10 to 60% of itself, and typically moves a centre by 0.1 eV, or by 0.3 for an early metal's d and 0.7 for a metal's p."}, "notes": ["Our DFT code projects the states on free atoms' orbitals, made orthogonal by Löwdin's method, and our own script averages over energy, so counts and shares are approximate.", "A shell's centre is the mean energy of the middle 80% of its filled states, over all its element's atoms, and its marks are the means around their 10% and 90% points. Its count includes its share of the bonds, so a formally empty shell has one too.", "Energies are from the Fermi level, and states are counted down to −17 eV. A shell may have gaps between its marks, so its centre is a mean and needn't be a level. Weight in a distant band can pull a mark far out, and the centre too.", "Densities of states are of both spins, and are converged to about 5%, except beside narrow peaks and in dips. Those at the Fermi level are averaged over about 0.1 eV, so beside a steep edge they take in its tail.", "The rest of the states lies in shells that aren't named, such as most elements' outer s, or in no orbital, as between the atoms. Most metals' empty p shells aren't projected on, so their neighbours' counts and shares take in part of that weight.", "These states are calculated without spin–orbit coupling, which would split Hf 5d."], "structure": {"cell": {"a": 3.796, "c": 12.735}, "sites": [["Hf", "2d", "1/3", "2/3", 0.1186], ["Hf", "2d", "1/3", "2/3", 0.3824], ["Ge", "1a", 0, 0, 0], ["As", "1b", 0, 0, 0.5], ["As", "2d", "1/3", "2/3", 0.7495]], "relaxed_in": "r²SCAN", "starting_structure": "a guess, made by putting other elements into another crystal's structure, and relaxing or resizing it with learned potentials"}, "values": {"filled_shells": {"Hf 5d": {"electrons_per_atom": 3.0, "centre_eV": -3.18, "lower_mark_eV": null, "upper_mark_eV": -0.5}, "Ge 4s": {"electrons_per_atom": 1.3, "centre_eV": -9.26, "lower_mark_eV": -10.0, "upper_mark_eV": -6.8}, "Ge 4p": {"electrons_per_atom": 3.1, "centre_eV": -2.93, "lower_mark_eV": -5.2, "upper_mark_eV": -1.4}, "As 4s": {"electrons_per_atom": 1.5, "centre_eV": -11.89, "lower_mark_eV": -12.9, "upper_mark_eV": -9.9}, "As 4p": {"electrons_per_atom": 3.8, "centre_eV": -3.92, "lower_mark_eV": -5.8, "upper_mark_eV": -2.2}}, "states_at_the_fermi_level_per_eV_per_atom": 0.32, "mean_states_per_eV_per_atom_in_ranges_from_the_fermi_level": {"−1.5 to 0 eV": 0.31, "−0.3 to 0 eV": 0.36, "0 to 0.3 eV": 0.28, "0 to 1.5 eV": 0.42}, "shares_at_the_fermi_level_percent": {"Hf 5d": 83, "As 4p": 7, "Ge 4p": 4, "As 4s": 1, "the rest": 5}, "states_at_the_fermi_level_per_eV_per_atom_of_its_element": {"Hf 5d": 0.53, "Ge 4s": 0.004, "Ge 4p": 0.093, "As 4s": 0.005, "As 4p": 0.064}}, "ground_state": {"method": "r²SCAN", "program": "our DFT code", "energy_above_hull_meV_per_atom": 0, "magnetic_order": "none"}, "notes_on_the_results": {"notes": ["Part of Hf 5d lies far down, among the s bands, which pull its lower mark down to −8.6 eV, so that isn't given as a value.", "Within 1.5 eV of the Fermi level the density of states, per eV and atom and averaged over about 0.1 eV, is highest (0.75) at the upper end of that range. Within 1.5 eV of the Fermi level it is lowest (0.17) at −1.45 eV."]}, "run_times": {"this_property": ["Our DFT code, r²SCAN single point with density of states (8 atoms, 363 k-points, 2,400-point k-mesh for the density of states): 24 s on 16 vCPUs (AMD EPYC)."]}}